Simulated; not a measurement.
{"formula": "ScTi2Ir9", "space_group": "P4/mmm", "property": "orbital make-up of the electronic states", "method": {"name": "r²SCAN, with Löwdin's projections of the states", "program": "our DFT code", "known_error": "In our tests on 61 crystals, our DFT code and VASP agreed within 0.05 eV on a centre and 1 point on a share nine times in ten, but another choice of orbitals often changes a share by 10 to 60% of itself, and typically moves a centre by 0.1 eV, or by 0.3 for an early metal's d and 0.7 for a metal's p."}, "notes": ["Our DFT code projects the states on free atoms' orbitals, made orthogonal by Löwdin's method, and our own script averages over energy, so counts and shares are approximate.", "A shell's centre is the mean energy of the middle 80% of its filled states, over all its element's atoms, and its marks are the means around their 10% and 90% points. Its count includes its share of the bonds, so a formally empty shell has one too.", "Energies are from the Fermi level, and states are counted down to −12 eV, or −17 for Sc 3d and Ti 3d. A shell may have gaps between its marks, so its centre is a mean and needn't be a level. Weight in a distant band can pull a mark far out, and the centre too.", "Densities of states are of both spins, and are converged to about 5%, except beside narrow peaks and in dips. Those at the Fermi level are averaged over about 0.1 eV, so beside a steep edge they take in its tail.", "The rest of the states lies in shells that aren't named, such as most elements' outer s, or in no orbital, as between the atoms. Most metals' empty p shells aren't projected on, so their neighbours' counts and shares take in part of that weight.", "The d shell of Sc is wide enough to take in part of the neighbours' states, so its weight in the filled states and at the Fermi level can be too high.", "These states are calculated without spin–orbit coupling, which would split Ir 5d."], "structure": {"cell": {"a": 3.873, "c": 11.623}, "sites": [["Sc", "1a", 0, 0, 0], ["Ti", "2g", 0, 0, 0.3336], ["Ir", "1c", 0.5, 0.5, 0], ["Ir", "2e", 0, 0.5, 0.5], ["Ir", "2h", 0.5, 0.5, 0.3356], ["Ir", "4i", 0, 0.5, 0.173]], "relaxed_in": "r²SCAN", "starting_structure": "a guess, made by putting other elements into another crystal's structure, and relaxing or resizing it with learned potentials"}, "values": {"filled_shells": {"Sc 3d": {"electrons_per_atom": 2.0, "centre_eV": -2.69, "lower_mark_eV": -5.6, "upper_mark_eV": -0.4}, "Ti 3d": {"electrons_per_atom": 2.8, "centre_eV": -2.59, "lower_mark_eV": -5.7, "upper_mark_eV": -0.4}, "Ir 5d": {"electrons_per_atom": 7.9, "centre_eV": -3.17, "lower_mark_eV": -5.7, "upper_mark_eV": -0.8}}, "states_at_the_fermi_level_per_eV_per_atom": 0.9, "mean_states_per_eV_per_atom_in_ranges_from_the_fermi_level": {"−1.5 to 0 eV": 1.12, "−0.3 to 0 eV": 1.11, "0 to 0.3 eV": 0.65, "0 to 1.5 eV": 0.44}, "shares_at_the_fermi_level_percent": {"Ir 5d": 66, "Ti 3d": 13, "Sc 3d": 4, "the rest": 17}, "states_at_the_fermi_level_per_eV_per_atom_of_its_element": {"Sc 3d": 0.47, "Ti 3d": 0.67, "Ir 5d": 0.79}}, "ground_state": {"method": "r²SCAN", "program": "our DFT code", "energy_above_hull_meV_per_atom": 7, "magnetic_order": "none"}, "notes_on_the_results": {"notes": ["Within 1.5 eV of the Fermi level the density of states, per eV and atom and averaged over about 0.1 eV, is highest (1.53) at −0.95 eV. Within 1.5 eV of the Fermi level it is lowest (0.30) at +0.85 eV."]}, "run_times": {"this_property": ["Our DFT code, r²SCAN single point with density of states (12 atoms, 243 k-points, 1,734-point k-mesh for the density of states): 21 s on 16 vCPUs (AMD EPYC)."]}}